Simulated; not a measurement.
{"reaction": "Cu(Me-amd) + Cl → Cu(CH3NC(CH2)NCH3) + HCl", "what": "Abstraction in the gas: Cl takes H from C.", "abbreviations": {"Me-amd": "N,N'-dimethylacetamidinate, C4H9N2"}, "about": "One reaction of two uncharged molecules in the gas. The first is a precursor for atomic layer or chemical vapour deposition, a fragment of one or the product of its earlier exchanges, and the other a co-reactant, etchant, by-product or radical that it may meet. Such reactions run where doses overlap, and are only analogues of those on a surface. The reaction was listed by rule, so the same pair may react faster in another way, and its molecules may never have been made. Each is taken as a monomer, though some, such as BH3 and many of Al's, dimerise. Formulas show which atoms are joined, and no multiple bonds.", "method": {"program": "PySCF 2.15.1, in Gaussian basis sets with density fitting. Elements beyond Kr have scalar-relativistic core potentials, and lighter ones no relativity.", "search": "The learned potential OrbMol-v2 searched each molecule's shapes, conformers and spins. It sought the path from random guesses with the bonds half made, and by drawing the free molecules together, and followed each saddle down on both sides. Isomers of one complex are taken to interconvert freely.", "structures": "The lowest few forms of each molecule and the lowest path's saddles were relaxed in ωB97X-D3(BJ), in def2-TZVP with def2-SVP on C and H. So were that path's intermediates, and the reactants' complex and the deepest one where the potential binds them by over 34 kJ/mol, in one whole spin. That functional also gave the harmonic vibrations (by finite differences), the dipoles, the Mayer bond orders and the Hirshfeld charges, whose free atoms are spherical, spin-restricted Hartree–Fock ones.", "energies": "Single points on those structures in def2-TZVPD, with no counterpoise correction. ωB97M-V is the main method, and each molecule has the spin that is lowest in it. Open shells are unrestricted, and so is a singlet saddle, pair's complex or molecule with a partly filled d shell, where ωB97X-D3(BJ) finds that lower. Those states were tested for stability only in that functional, from which the others start. The d⁰ molecules of Cr, Ru and Os were tested too, unless a doubt says otherwise, but are taken as open shells only where all four functionals prefer that by 8 kJ/mol or more, since exact exchange favours it. Other singlet molecules are restricted and untested. r²SCAN has no exact exchange, and usually puts barriers too low. Spin–orbit coupling is left out, but for the levels of free O, OH and halogen atoms, which are from separate first-order PBE0 runs in our DFT code.", "CCSD(T)": "On restricted Hartree–Fock orbitals with a frozen core, in def2-TZVPP, plus MP2's change on going to def2-QZVPP. It isn't extrapolated to a complete basis. Transition metals' outer s and p shells, and the d shells of Ga to Br and In to I, are correlated in these valence bases with no counterpoise correction, which overbinds their saddles and complexes (by up to 26 kJ/mol, or 39%, in a few tests in MP2).", "thermal_terms": "Ideal gases at 1 bar, of rigid rotors with unscaled harmonic vibrations, each in one conformer. The entropy of modes under about 100 cm⁻¹ is damped by Grimme's formula. All the methods share these terms.", "rates": "Transition-state theory from the free reactants over each saddle, with Eckart's tunnelling. That is in series with their meeting, as hard spheres 5 Å across, and with the products' parting, by detailed balance with such a meeting (or for a single product, with its falling apart at kT/h). They're forward rates, in the limit of high pressure, with any complex in a steady state. An error of 10 kJ/mol changes one eightfold at 300 °C. The shared entropies' error can be tenfold too, and isn't in the spread."}, "known_errors": ["Against measurements on small molecules, ωB97M-V missed three of our five marks. Its reaction enthalpies are off by 7 kJ/mol on average (8%) in 27 cases with no transition metal, which passed, and by 20 (24%) in 14 with one, which missed. Its 16 rates of abstraction are off threefold on average, which passed. Its 12 other rates are off twentyfold, and their changes between like cases by 106%, which missed. The worst are its only two of transition metals: Ti(NMe2)4 with NH3 is ten million times too slow, for no known reason, and Fe(CO)4 with H2, which changes spin, 20,000 times too fast. Its 20 activation energies are off by 7 kJ/mol (42%), which missed. In that order CCSD(T), which lacks that Ti case, is off by 6%, 16%, elevenfold, eightfold and 21%. Four more cases have no calculated rate. Nearly all the rates are of silanes and germanes, and none is of Mo, W, Ru, Rh or Ir, nor of an exchange between centres, a silylation, an addition to an oxo or a transfer of O.", "In 47 random cases with a rate, most of them small, a separate search from other random starts gave one over ten times higher in 1 (2%), by 300,000 times, and over ten times lower in 2.", "DFT refines only the potential's lowest saddle for a stage, unless that fails. "], "molecules": {"Cu(Me-amd)": {"spin": "singlet", "reacting_bonds": ["C–H 1.10 Å, order 0.94"], "charges_e": ["Cu +0.38", "C -0.11"], "dipole_D": 0.59, "symmetry_number": 1}, "Cl": {"spin": "doublet", "dipole_D": 0.0, "symmetry_number": 1}, "Cu(CH3NC(CH2)NCH3)": {"spin": "doublet", "charges_e": ["Cu +0.38"], "dipole_D": 0.67, "symmetry_number": 2}, "HCl": {"spin": "singlet", "reacting_bonds": ["Cl–H 1.28 Å, order 0.99"], "charges_e": ["Cl -0.13"], "dipole_D": 1.26, "symmetry_number": 1}}, "reaction_enthalpy_at_298_K_kJ_mol": {"ωB97M-V": -26.6, "PW6B95-D3(BJ)": -30.4, "PBE0-D3(BJ)": -34.2, "r²SCAN-D4": -50.0, "CCSD(T)": -24.6, "range": "25.4 kJ/mol, 77% of their mean size", "signs": "agree"}, "of_which_zero_point_kJ_mol": -18.3, "reaction_entropy_at_298_K_J_mol_K": 16.4, "ωB97M-V_reaction_free_energy_at_1_bar_kJ_mol": {"100 °C": -33.0, "200 °C": -35.2, "300 °C": -37.5, "400 °C": -39.9}, "paths": [{"whole_spin": "doublet", "tries": 184, "path": "The lowest found. A lower one may exist.", "stages": [{"saddle_between": "the reactants' complex and the products' complex, by descents on the potential, whose saddle is like this one", "imaginary_mode_cm-1": "1073i", "enthalpy_over_the_free_reactants_at_298_K_kJ_mol": {"ωB97M-V": -13.1, "PW6B95-D3(BJ)": -30.8, "PBE0-D3(BJ)": -41.6, "r²SCAN-D4": -67.3, "range": "54.2 kJ/mol, 142% of their mean size", "signs": "agree"}, "of_which_zero_point_kJ_mol": -19.4, "entropy_at_298_K_J_mol_K": -113.4, "parting": ["C–H 1.34 Å, order 0.47"], "forming": ["Cl–H 1.49 Å, order 0.57"], "other_bonds_between_the_two": ["C–Cl 2.83 Å, order 0.13"], "charge_on_the_first_reactants_atoms_e": 0.19, "spin_on_them": 0.6, "structure_Å": "Cu 0.00 0.00 0.00; C -2.79 -1.87 0.11; H -2.52 -2.24 1.11; H -2.91 -2.77 -0.53; H -3.78 -1.38 0.20; N -1.76 -0.98 -0.35; C -1.86 -0.31 -1.50; C -3.02 -0.48 -2.41; H -3.90 0.43 -1.97; H -3.61 -1.39 -2.30; H -2.89 -0.15 -3.44; N -0.86 0.53 -1.77; C -0.85 1.37 -2.95; H 0.03 2.02 -2.91; H -0.78 0.78 -3.89; H -1.74 2.02 -3.02; Cl -4.92 1.42 -1.51"}], "lowest_complexes_found": [{"what": "the reactants' complex", "enthalpy_over_the_free_reactants_at_298_K_kJ_mol": {"ωB97M-V": -320.1, "PW6B95-D3(BJ)": -329.1, "PBE0-D3(BJ)": -339.3, "r²SCAN-D4": -376.7, "range": "56.6 kJ/mol, 17% of their mean size", "signs": "agree"}, "entropy_at_298_K_J_mol_K": -114.0, "parting": ["C–H 1.10 Å, order 0.94"], "forming": ["Cl–H 6.05 Å, order 0.00"], "other_bonds_between_the_two": ["Cu–Cl 2.12 Å, order 1.02"], "charge_on_the_first_reactants_atoms_e": 0.43, "spin_on_them": 0.92}]}], "rates": {"°C": [100, 200, 300, 400], "log10_rate_constant_cm3_per_molecule_and_s": {"ωB97M-V": [-10.6, -10.8, -10.9, -11.0], "PW6B95-D3(BJ)": [-9.4, -9.5, -9.6, -9.8], "PBE0-D3(BJ)": [-9.4, -9.3, -9.3, -9.4], "r²SCAN-D4": [-9.4, -9.3, -9.3, -9.3], "range": [1.2, 1.5, 1.6, 1.7]}, "ωB97M-V_log10_chance_per_collision": [-1.2, -1.5, -1.7, -1.8], "ωB97M-V_limited_at_300_°C_by": "a saddle", "ωB97M-V_tunnelling_factor_at_the_highest_saddle": [1.0, 1.0, 1.0, 1.0]}, "doubts": ["Some of these results are doubtful; see the notes after them."], "notes_on_the_results": {"doubts": ["At 100 °C and 1 bar a complex's free energy in ωB97M-V is 244 kJ/mol under both the free reactants' and the products'. So once collisions have cooled it the pair can be held there, and the products may come far more slowly than this rate, which counts only free reactants."]}, "run_times": ["search over shapes, conformers and spins, with the learned potential OrbMol-v2, 3 runs (2 to 16 atoms): 10 to 63 s each on 4 vCPUs (AMD EPYC).", "ωB97X-D3(BJ) relaxations and vibrations, and single points in four functionals, in PySCF, 2 runs (15 to 16 atoms): 1,085 to 1,630 s each on 8 vCPUs (AMD EPYC).", "ωB97X-D3(BJ) relaxations and vibrations, and single points in four functionals, in PySCF, 2 runs (1 to 2 atoms): 4 to 8 s each on 4 vCPUs (AMD EPYC).", "search for a reaction's path, with the learned potential OrbMol-v2, 2 runs (17 atoms): 257 to 318 s each on 16 vCPUs (AMD EPYC, Intel Xeon).", "ωB97X-D3(BJ) saddle search and vibrations, and single points in four functionals, in PySCF (17 atoms): 2,034 s on 8 vCPUs (AMD EPYC).", "ωB97X-D3(BJ) relaxation of a complex, its vibrations, and single points in four functionals, in PySCF (17 atoms): 1,560 s on 8 vCPUs (AMD EPYC).", "CCSD(T) in a triple-zeta basis, and MP2 in that and a quadruple-zeta one, in PySCF, 2 runs (15 to 16 atoms): 3,527 to 16,091 s each on 32 vCPUs (AMD EPYC, Intel Xeon).", "CCSD(T) in a triple-zeta basis, and MP2 in that and a quadruple-zeta one, in PySCF, 2 runs (1 to 2 atoms): 4 s each on 4 vCPUs (AMD EPYC)."]}